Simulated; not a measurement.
{"formula": "Mg2GaO2(BO3)", "space_group": "Pbam", "property": "phonon spectrum", "method": {"name": "harmonic phonons by finite displacements in r²SCAN", "program": "The DFT code for the forces and phonopy 4.13 for the interpolation, with our own scripts for the force constants and sums", "known_error": "In our tests of r²SCAN on insulators without moments, the highest optical frequency at Γ, without any longitudinal shift, was typically 1.3% from the measured one (91 crystals) and the entropy at 298 K 1.2% (62), with nine in ten within about 6 and 4%, but one soft polar mode was 30% too low."}, "notes": ["The force constants are from frozen waves at 10 distinct wavevectors, on a superlattice that is at least 11 Å across.", "The LO–TO splitting is from Born charges and ε∞ found by perturbation theory with r²SCAN.", "The optical frequencies at Γ are without the shift of the longitudinal modes.", "The sums over the modes are given whether or not the crystal survives to each temperature, and leave out anharmonicity and thermal expansion.", "An instability between the calculated wavevectors could be missed, as could a weak one to a uniform strain.", "The Debye temperature is that of a Debye spectrum with the same mean frequency, and can lie far from the usual one, which rests on the sound waves.", "The dispersion's lines are in the reciprocal axes of the conventional cell, and run from Γ up to the wave that doubles the primitive cell. A point with * is interpolated, which is least sure for the lowest branches, and can make a real mode imaginary. At ζ = 0 the longitudinal modes have their shift for that direction. Only the lowest and the highest modes are listed, and … stands for the rest.", "Wavevectors q are in the reciprocal axes of the conventional cell.", "The remaining notes are on the crystal's structure and ground state.", "The gap in r²SCAN is typically 20 to 30% too narrow, by our tests."], "values": {"has_imaginary_modes": false, "highest_frequency_cm-1": 1403, "optical_frequencies_at_gamma_cm-1": [81, 99, 111, 126, 140, 142, 146, 155, 161, 164, 164, 165, 176, 199, 200, 210, 227, 229, 233, 233, 233, 235, 259, 262, 264, 271, 277, 284, 287, 296, 299, 304, 311, 329, 330, 332, 332, 340, 341, 346, 353, 356, 356, 357, 360, 363, 363, 367, 372, 379, 386, 388, 389, 392, 394, 395, 398, 412, 417, 429, 452, 454, 457, 460, 460, 461, 464, 469, 494, 498, 506, 509, 530, 557, 562, 586, 612, 616, 635, 640, 644, 656, 658, 660, 672, 674, 675, 675, 702, 702, 702, 703, 711, 957, 958, 960, 964, 1244, 1250, 1278, 1333, 1334, 1338, 1344, 1377], "highest_longitudinal_frequency_at_gamma_cm-1": 1403, "frequencies_at_zone_boundary_cm-1": {"q = (0, 1/2, 0)": [47, 47, 78, 78, 116, 116, 116, 116, 126, 126, 155, 155, 172, 172, 182, 182, 199, 199, 203, 203, 230, 230, 232, 232, 243, 243, 264, 264, 281, 281, 293, 293, 300, 300, 315, 315, 330, 330, 336, 336, 338, 338, 346, 346, 352, 352, 362, 362, 364, 364, 366, 366, 381, 381, 392, 392, 392, 392, 410, 410, 428, 428, 443, 443, 455, 455, 461, 461, 465, 465, 487, 487, 504, 504, 526, 526, 573, 573, 619, 619, 620, 620, 652, 652, 656, 656, 672, 672, 677, 677, 690, 690, 702, 702, 703, 703, 958, 958, 962, 962, 1265, 1265, 1330, 1330, 1344, 1344, 1366, 1366], "q = (1/2, 0, 0)": [64, 64, 92, 92, 98, 98, 129, 129, 142, 142, 156, 156, 167, 167, 183, 183, 189, 189, 203, 203, 203, 203, 230, 230, 267, 267, 274, 274, 277, 277, 294, 294, 299, 299, 312, 312, 322, 322, 331, 331, 336, 336, 338, 338, 352, 352, 361, 361, 361, 361, 369, 369, 387, 387, 390, 390, 391, 391, 414, 414, 433, 433, 446, 446, 458, 458, 459, 459, 471, 471, 490, 490, 496, 496, 531, 531, 589, 589, 596, 596, 632, 632, 646, 646, 652, 652, 668, 668, 688, 688, 698, 698, 702, 702, 702, 702, 958, 958, 961, 961, 1252, 1252, 1278, 1278, 1365, 1365, 1392, 1392], "q = (1/2, 1/2, 0)": [77, 77, 78, 78, 110, 110, 112, 112, 145, 145, 166, 166, 172, 172, 189, 189, 194, 194, 203, 203, 203, 203, 229, 229, 248, 248, 269, 269, 270, 270, 273, 273, 295, 295, 328, 328, 331, 331, 331, 331, 340, 340, 349, 349, 358, 358, 363, 363, 367, 367, 374, 374, 380, 380, 391, 391, 392, 392, 403, 403, 433, 433, 452, 452, 458, 458, 459, 459, 468, 468, 474, 474, 514, 514, 519, 519, 576, 576, 604, 604, 633, 633, 645, 645, 668, 668, 674, 674, 681, 681, 684, 684, 702, 702, 702, 702, 960, 960, 960, 960, 1268, 1268, 1270, 1270, 1369, 1369, 1386, 1386], "q = (1/2, 0, 1/2)": [146, 146, 169, 169, 187, 187, 209, 209, 228, 228, 238, 238, 240, 240, 252, 252, 262, 262, 263, 263, 286, 286, 289, 289, 297, 297, 308, 308, 312, 312, 327, 327, 343, 343, 346, 346, 354, 354, 356, 356, 372, 372, 374, 374, 387, 387, 396, 396, 408, 408, 408, 408, 409, 409, 416, 416, 442, 442, 449, 449, 456, 456, 471, 471, 478, 478, 494, 494, 511, 511, 518, 518, 525, 525, 548, 548, 575, 575, 586, 586, 617, 617, 627, 627, 633, 633, 638, 638, 639, 639, 648, 648, 788, 788, 789, 789, 939, 939, 943, 943, 1202, 1202, 1213, 1213, 1277, 1277, 1280, 1280], "q = (0, 0, 1/2)": [148, 150, 156, 170, 191, 199, 200, 206, 226, 229, 230, 235, 240, 244, 254, 259, 259, 260, 268, 271, 276, 278, 286, 286, 300, 302, 307, 307, 309, 317, 323, 333, 339, 347, 349, 349, 354, 356, 356, 358, 360, 368, 375, 380, 381, 383, 388, 400, 401, 403, 412, 413, 416, 423, 424, 427, 427, 436, 446, 446, 451, 457, 469, 476, 479, 484, 488, 491, 512, 514, 518, 530, 532, 534, 538, 545, 546, 576, 578, 607, 617, 624, 625, 629, 631, 635, 636, 636, 640, 640, 640, 654, 788, 788, 789, 790, 936, 938, 944, 947, 1200, 1203, 1208, 1218, 1269, 1278, 1282, 1285], "q = (1/2, 1/2, 1/2)": [149, 149, 167, 167, 187, 187, 209, 209, 222, 222, 240, 240, 241, 241, 254, 254, 263, 263, 274, 274, 278, 278, 291, 291, 292, 292, 303, 303, 310, 310, 326, 326, 343, 343, 352, 352, 355, 355, 362, 362, 373, 373, 375, 375, 381, 381, 394, 394, 404, 404, 409, 409, 413, 413, 415, 415, 439, 439, 449, 449, 453, 453, 471, 471, 482, 482, 495, 495, 513, 513, 517, 517, 522, 522, 548, 548, 576, 576, 586, 586, 620, 620, 625, 625, 632, 632, 639, 639, 642, 642, 644, 644, 788, 788, 788, 788, 939, 939, 943, 943, 1202, 1202, 1213, 1213, 1277, 1277, 1280, 1280], "q = (0, 1/2, 1/2)": [151, 151, 162, 162, 194, 194, 204, 204, 224, 224, 235, 235, 237, 237, 263, 263, 268, 268, 268, 268, 280, 280, 281, 281, 298, 298, 301, 301, 313, 313, 333, 333, 342, 342, 347, 347, 357, 357, 363, 363, 371, 371, 372, 372, 384, 384, 387, 387, 399, 399, 412, 412, 421, 421, 421, 421, 434, 434, 439, 439, 466, 466, 471, 471, 479, 479, 490, 490, 515, 515, 526, 526, 530, 530, 540, 540, 556, 556, 600, 600, 620, 620, 627, 627, 633, 633, 636, 636, 638, 638, 649, 649, 788, 788, 789, 789, 937, 937, 945, 945, 1201, 1201, 1213, 1213, 1273, 1273, 1284, 1284]}, "dispersion_cm-1": {"(ζ, 0, 0)": {"ζ = 0": [0, 0, 0, 81, 99, 111, 126, 140, 142, 146, 155, 161, 164, 164, 165, 176, 199, "…", 1333, 1334, 1344, 1377, 1403], "ζ = 1/4*": [32, 52, 82, 84, 93, 98, 132, 132, 137, 142, 142, 164, 165, 171, 173, "…", 1303, 1350, 1366, 1379, 1400], "ζ = 1/2": [64, 64, 92, 92, 98, 98, 129, 129, 142, 142, 156, 156, 167, 167, 183, 183, 189, 189, 203, 203, 203, 203, 229, 229, 267, 267, 274, 274, 277, 277, "…", 961, 961, 1252, 1252, 1278, 1278, 1365, 1365, 1392, 1392]}, "(0, ζ, 0)": {"ζ = 0": [0, 0, 0, 81, 99, 111, 126, 141, 142, 146, 155, 164, 164, 165, 171, 176, 199, "…", 1334, 1338, 1341, 1358, 1377], "ζ = 1/4*": [24, 39, 61, 68, 107, 114, 116, 123, 137, 148, 152, 160, 168, 168, 175, "…", 1331, 1341, 1343, 1360, 1374], "ζ = 1/2": [47, 47, 78, 78, 116, 116, 116, 116, 127, 127, 155, 155, 172, 172, 182, 182, 199, 199, 203, 203, 230, 230, 232, 232, 243, 243, 264, 264, 281, 281, "…", 962, 962, 1265, 1265, 1330, 1330, 1344, 1344, 1366, 1366]}, "(0, 0, ζ)": {"ζ = 0": [0, 0, 0, 81, 99, 111, 126, 140, 146, 146, 155, 161, 164, 164, 165, 176, 199, "…", 1333, 1334, 1338, 1344, 1377], "ζ = 1/4*": [109, 113, 149, 151, 158, 164, 164, 178, 201, 208, 212, 215, 218, 218, 225, 226, "…", 1260, 1294, 1303, 1309, 1323], "ζ = 1/2": [148, 150, 156, 170, 191, 199, 200, 206, 226, 229, 230, 235, 240, 244, 254, "…", 1218, 1269, 1278, 1282, 1285]}}, "density_of_states": {"bin_width_cm-1": 100, "percent_of_modes": [1, 10, 15, 25, 15, 8, 12, 4, 0, 4, 0, 0, 5, 2]}, "mean_frequency_cm-1": 486, "mean_frequency_by_element_cm-1": {"Mg": 348, "Ga": 231, "B": 909, "O": 508}, "debye_temperature_of_the_mean_frequency_K": 933, "widest_gap_cm-1": 236, "branch_groups": [{"branches": 96, "range_cm-1": [0, 790], "kinetic_energy_percent": {"O": 56, "Mg": 25, "Ga": 12}}, {"branches": 4, "range_cm-1": [936, 964], "kinetic_energy_percent": {"O": 99}}, {"branches": 8, "range_cm-1": [1200, 1403], "kinetic_energy_percent": {"B": 73, "O": 27}}], "zero_point_energy_meV_per_atom": 90.5, "vibrational_free_energy_meV_per_atom": {"50 K": 90, "100 K": 90, "200 K": 85, "298 K": 74, "600 K": 10, "1000 K": -127}, "vibrational_entropy_J_per_K_mol_atoms": {"50 K": 0.3, "100 K": 1.9, "200 K": 7.6, "298 K": 13.3, "600 K": 26.9, "1000 K": 38.6}, "isochoric_heat_capacity_J_per_K_mol_atoms": {"50 K": 0.9, "100 K": 4.5, "200 K": 12.1, "298 K": 16.5, "600 K": 21.8, "1000 K": 23.7}, "isochoric_specific_heat_at_298_K_J_per_g_K": 0.71, "mean_on_site_force_constant_N_per_m": {"Mg": 193, "Ga": 279, "B": 624, "O": 298}, "rms_displacement_along_one_axis_at_298_K_Å": {"Mg": 0.068, "Ga": 0.061, "B": 0.063, "O": 0.067}, "rms_displacement_along_one_axis_at_0_K_Å": {"Mg": 0.048, "Ga": 0.036, "B": 0.049, "O": 0.051}, "rms_displacement_by_axis_at_298_K_Å": {"Mg": {"a": 0.068, "b": 0.065, "c": 0.07}, "Ga": {"a": 0.057, "b": 0.069, "c": 0.058}, "B": {"a": 0.061, "b": 0.06, "c": 0.066}, "O": {"a": 0.063, "b": 0.064, "c": 0.074}}}, "structure": {"cell": {"a": 9.226, "b": 12.252, "c": 2.969}, "sites": [["Mg", "2a", 0, 0, 0], ["Mg", "2d", 0, 0.5, 0.5], ["Mg", "4g", 0.0012, 0.2812, 0], ["Ga", "4h", 0.2392, 0.1159, 0.5], ["B", "4h", 0.2278, 0.8601, 0.5], ["O", "4g", 0.1104, 0.1431, 0], ["O", "4g", 0.1199, 0.577, 0], ["O", "4h", 0.1238, 0.358, 0.5], ["O", "4h", 0.1502, 0.9568, 0.5], ["O", "4h", 0.1515, 0.7622, 0.5]], "relaxed_in": "r²SCAN", "starting_structure": "a guess, made by putting other elements into another crystal's structure, and relaxing or resizing it with learned potentials"}, "ground_state": {"method": "r²SCAN", "program": "dft", "energy_above_hull_meV_per_atom": 0, "magnetic_order": "none"}, "notes_on_the_results": {"notes": ["The zone's boundary is listed only where a wave doubles the cell. The softest mode there has 37% of its kinetic energy on O, 36% on Ga and 23% on Mg, and moves the atoms mostly along c."]}, "run_times": {"this_property": ["r²SCAN single point (36 atoms, 48 k-points): 53 s on 4 vCPUs (Intel Xeon).", "r²SCAN single point, 209 runs: from 9 s (36 atoms, 48 k-points) to 2.3 min (144 atoms, 12 k-points) on 16 vCPUs, summing to 3.0 h.", "r²SCAN DFPT permittivity and Born charges with their ground state (36 atoms, 28 k-points, further k-points of its own for the field's response): 35 s on 16 vCPUs (Intel Xeon).", "phonopy, phonon spectrum and thermal properties from given force constants (36 atoms): 7 s on 4 vCPUs (AMD EPYC).", "phonopy, phonon density of states from given force constants (36 atoms): 3 s on 4 vCPUs (AMD EPYC).", "phonopy, phonon dispersion from given force constants (36 atoms): 2 s on 4 vCPUs (AMD EPYC).", "Together these used 48 vCPU-hours."]}}